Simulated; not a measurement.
{"property": "structure and energy of a dislocation's core", "host": "GaAs", "host_structure": "zinc-blende", "dislocation": "30° Shockley partial", "burgers_vector": "1/6⟨112⟩, 2.31 Å long", "line": "⟨110⟩", "glide_plane": "{111}", "form": "glide set, with its core atoms paired along the line", "series": "The 30° Shockley partial by host and by form, and the dislocations of GaAs.", "cell": "A periodic cell of 288 atoms, 8.0 Å long along the line, has two straight dislocations of opposite sign, joined by a ribbon of intrinsic stacking fault. Each lies 19 Å from the nearest other, and the cell was strained to cancel its mean stress, except along the line. The two cores are chemically unlike, and can carry opposite charges, which shifts each one's electrostatic potential.", "method": "Plane-wave PAW DFT, at 0 K, with no vibrations or spin–orbit coupling. Every run has a cutoff of 330 eV (the middle of its fade, and below the program's default for many elements), with the DFT code's larger frozen core for As, and Gaussian smearing of 0.01 eV. r²SCAN relaxed the structures, at its own lattice. The values in HSE06 and a dielectric-dependent r²SCAN hybrid (8.6% exact exchange, which is 1/ε∞ in r²SCAN) are single points on those. Each supercell's energy follows the DFT code's search for lower electronic states, magnetic ones included. Forces are under 0.005 eV/Å on a 1×1×2 k-mesh that is shifted by a quarter step. The final energies and bands are on Γ-centred meshes, of 1×1×6 in r²SCAN, and 1×1×4 in HSE06 and the dielectric-dependent r²SCAN hybrid.", "search": "Classical potentials, fitted to other crystals of this sort or to this one, relaxed 693 starts from elasticity, some after heating. DFT relaxed 3 of their low or well-known forms. The learned potential PET-MAD then relaxed 320 random leaps from the lowest, and DFT relaxed 2 of its other forms. Only neutral, stoichiometric cells of this period were tried.", "definition": "Energies are for each Å of one dislocation, as the mean of the two. The excess is over the same atoms in the perfect crystal, and depends on this cell. The core's energy is that less the array's anisotropic elastic energy and the fault's, such that a lone dipole of width d along x has 2 E_core + 2 K ln(d/b) + γd. So it depends on the choice of b as the core's radius. The excess volume is the cell's over the crystal's for the same atoms, at the crystal's length along the line. Forms are compared by the core's energy, with r²SCAN's elastic and fault energies in every method.", "known_errors": "This kind of calculation missed its check against measurements. Only 4 of 11 HSE06 level depths were within a factor of 1.5 (median error 61%), and those of partials in CdTe, ZnSe and GaN, which charge each other in these cells, were 680–850% too deep. r²SCAN matched 9 of 11 imaged forms, no better than guessing, missing AlN's edge and GaN's mixed core. Two spacings in CdTe were 1% and 11% too wide. Energies and bond lengths are unchecked. For the lowest forms of 12 partials and Lomer dislocations, a cell with 1.8 times the atoms changed the core's energy by 0.005 eV/Å (2%) on average, and the array's HSE06 gap by 0.05 eV (5%). Split and metallic cores can change several times as much. In 19 random cases, twice as many leaps from another seed found a lower form twice, by up to 0.015 eV/Å (4%), and once missed the first search's, by 0.07 eV/Å (12%). In 58 tests of r²SCAN, PBEsol and RPBE on small cells, these settings gave forces within 0.5% of those at 600 eV with the default cores.", "excess_energy_eV_per_ang": {"r²SCAN": 0.401, "HSE06": 0.394, "dielectric-dependent r²SCAN hybrid": 0.415}, "in_r²SCAN": {"core_energy_eV_per_ang": 0.14, "elastic_energy_eV_per_ang": 0.229, "prefactor_K_eV_per_ang": 0.131, "fault_energy_mJ_per_m2": 53, "excess_volume_ang3_per_ang": 1.7, "crystal": {"lattice_ang": {"a": 5.669}, "stiffness_GPa": {"C11": 117, "C12": 50, "C44": 60}}}, "forms": {"energy_over_r²SCAN's_lowest_form_eV_per_ang": {"glide set, with its core atoms paired along the line": {"r²SCAN": 0.0, "HSE06": 0.0, "dielectric-dependent r²SCAN hybrid": 0.0}, "As core: shuffle set, without the glide set's core column; Ga core: another bonding, which relaxed from the start 'shuffle set, without the glide set's core column'": {"r²SCAN": 0.375, "HSE06": 0.407, "dielectric-dependent r²SCAN hybrid": 0.395}}, "agreement": "No method puts another form more than 0.005 eV/Å below r²SCAN's lowest.", "caution": "Some of these results are doubtful; see the notes after them.", "starts_that_gave_no_form_of_their_own": {"glide set, unreconstructed": "It became like the form: glide set, with its core atoms paired along the line."}, "notes_on_the_results": {"caution": ["The forms' two cores ended from 19 to 24 Å apart along x. The elastic term makes up for that only roughly: one 60° core of Si differed by 0.06 eV/Å (18%) between 17 and 21 Å."]}}, "Kohn_Sham_levels": {"about": "In eV above the perfect crystal's valence edge, as the potential at the atoms farthest from the cores places it, and at the mesh's k-points. They include the shifts from the array's strain and its fault. Where has_gap is false, bands overlap or are partly filled. bands has up to four filled and four empty ones that reach into the gap (in a magnetic cell each is one spin's), each as its lowest and highest level, its filling, and at its end nearest mid-gap its shares within 2.3 bonds of the Ga core and the As core (where an even spread gives 0.11).", "r²SCAN": {"crystal's_gap": 0.96, "highest_filled_level": 0.1, "lowest_empty_level": 0.88, "has_gap": true}, "HSE06": {"crystal's_gap": 1.36, "highest_filled_level": 0.12, "lowest_empty_level": 1.27, "has_gap": true, "bands": [[-0.24, 0.05, 1.0, 0.2, 0.06], [-0.01, 0.12, 1.0, 0.22, 0.06], [1.27, 1.56, 0.0, 0.17]]}, "dielectric-dependent r²SCAN hybrid": {"crystal's_gap": 1.37, "lowest_empty_level": 1.28, "has_gap": true}}, "structure_in_r²SCAN": {"about": "z is along the line, and y normal to {111}. The atoms nearest to a core are given as element, x, y and z in Å from its middle, and Löwdin charge in e (less the cell's mean). Atoms count as bonded within 1.2 times the crystal's bond, and like ones that share no unlike neighbour within 1.22 times their covalent radii's sum and 1.4 bonds (1.5 if both lack a neighbour). A core is named after the element of most of its oddly bonded atoms.", "cell_ang": [[21.44, -19.66, 0.97], [20.33, 19.66, -0.85], [0.0, 0.0, 8.02]], "Ga core": {"period_ang": 8.02, "in_8.02_ang_of_line": {"rings_of_3_4_5_or_7_atoms": {"5": 3}, "atoms_without_their_four_usual_neighbours": {"Ga bonded to 3 As and 1 Ga": 2}}, "shortest_and_longest_bonds_ang": {"Ga–As": [2.41, 2.56], "Ga–Ga": [2.48, 2.48]}, "least_and_greatest_bond_angle_deg": [88, 129], "least_and_greatest_Voronoi_volume_percent_over_the_crystal's": [-4.7, 9.1], "atoms": ["Ga 0.04 0.73 2.26 -0.02", "Ga 0.12 0.73 4.74 -0.02", "As -1.89 -0.27 5.83 -0.09", "As 2.03 -0.28 1.16 -0.10", "As -2.09 -0.33 1.84 -0.08", "As 2.25 -0.35 5.16 -0.09", "As 0.10 3.05 5.52 -0.07", "As 0.06 3.07 1.56 -0.07", "Ga -3.13 0.52 7.80 0.09", "Ga -1.73 -2.70 6.20 0.08", "Ga -3.22 0.46 3.86 0.08", "Ga -1.76 -2.74 2.20 0.08", "Ga 1.87 -2.73 0.74 0.09", "Ga 3.28 0.52 7.22 0.09", "Ga 1.91 -2.76 4.74 0.09", "Ga 3.38 0.45 3.13 0.08", "As -0.47 -3.50 4.28 -0.08", "As -0.49 -3.50 0.28 -0.08", "Ga -1.05 3.81 7.56 0.08", "Ga -1.05 3.93 3.57 0.07", "As -3.29 2.94 3.72 -0.08", "As -3.32 2.96 7.72 -0.07", "Ga 2.36 3.83 1.39 0.08", "Ga 2.38 3.83 5.37 0.07", "As 3.48 2.94 3.34 -0.08", "As 3.47 2.98 7.36 -0.08"]}, "As core": {"period_ang": 8.02, "in_8.02_ang_of_line": {"rings_of_3_4_5_or_7_atoms": {"5": 3}, "atoms_without_their_four_usual_neighbours": {"As bonded to 1 As and 3 Ga": 2}}, "shortest_and_longest_bonds_ang": {"Ga–As": [2.4, 2.56], "As–As": [2.53, 2.53]}, "least_and_greatest_bond_angle_deg": [91, 124], "least_and_greatest_Voronoi_volume_percent_over_the_crystal's": [-4.9, 8.4], "electron's_potential_energy_around_it_over_the_far_atoms'_eV": -0.09, "atoms": ["As -0.18 -1.01 1.76 0.02", "As -0.25 -1.00 7.26 0.02", "Ga 1.86 0.00 6.27 0.08", "Ga 2.00 0.01 2.07 0.06", "Ga -2.27 0.03 2.75 0.08", "Ga -2.41 0.05 6.95 0.06", "As 1.62 2.40 5.71 -0.08", "As 1.66 2.42 1.68 -0.08", "As 2.97 -0.82 4.20 -0.07", "As -1.97 2.44 3.26 -0.09", "As -2.00 2.47 7.29 -0.09", "Ga 0.41 3.20 3.61 0.09", "Ga 0.39 3.22 7.63 0.08", "As 3.21 -0.84 0.14 -0.07", "Ga -0.21 -3.40 2.41 0.06", "Ga -0.24 -3.40 6.63 0.06", "As -3.35 -0.83 4.82 -0.08", "As -3.62 -0.81 0.86 -0.08", "As 0.87 -4.05 4.50 -0.07", "As 1.00 -4.28 0.48 -0.07", "Ga 3.18 -3.27 4.30 0.07", "Ga -3.17 3.29 5.26 0.08", "Ga -3.18 3.30 1.27 0.08", "Ga 3.23 -3.31 0.29 0.07"]}}, "run_times": ["r²SCAN relaxations of a clean dipole's atoms and cell, in the DFT code, 4 runs (284 to 288 atoms): 753 to 1,465 s each on 16 vCPUs (AMD EPYC).", "r²SCAN single point of a clean dipole, with a search for lower electronic states, in the DFT code (288 atoms): 27 s on one H200.", "HSE06 single point of a clean dipole, with a search for lower electronic states, in the DFT code (288 atoms): 41 s on one H200.", "dielectric-dependent r²SCAN hybrid single point of a clean dipole, with a search for lower electronic states, in the DFT code (288 atoms): 54 s on one H200.", "r²SCAN relaxations of the stacking fault alone, in the DFT code (12 atoms): 85 s on 8 vCPUs (AMD EPYC).", "a search for other forms of the cores, with the learned potential PET-MAD, 2 runs (284 to 288 atoms): 393 to 421 s each on 16 vCPUs (Intel Xeon).", "r²SCAN single point of the perfect supercell, with a search for lower electronic states, in the DFT code (288 atoms): 23 s on one H200.", "HSE06 single point of the perfect supercell, with a search for lower electronic states, in the DFT code (288 atoms): 30 s on one H200.", "dielectric-dependent r²SCAN hybrid single point of the perfect supercell, with a search for lower electronic states, in the DFT code (288 atoms): 36 s on one H200."]}